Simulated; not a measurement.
{"material": "P6₃/mmc MoS₂(0001) on P-3m1 Rb₂PtC₂(10-10)", "family": "junctions of semiconductors and insulators", "design": {"substrate": "Rb2PtC2", "film": "MoS2", "fit": 1}, "method": "One abrupt interface between two stoichiometric slabs in vacuum, at 0 K, with the film strained to the substrate. Indices are on the axes of each space group's standard setting. Each crystal was relaxed beforehand in r²SCAN+rVV10 in VASP. The learned potential PET-MAD ranked its faces and endings, and with D3 chose the arrangement, and but for magnetic metals and some other magnets set the film's thinning and inner displacements and each slab's far face, which DFT holds as they are. r²SCAN+rVV10 in our DFT code (PAW, 480 eV, dipole correction) relaxed up to 6 Å on each side of the interface, and the same atoms of each slab alone, for up to three pairs of endings. The values are those of the pair with the highest work of separation less the cost of its two cuts, which is the potential's less what the bare slabs gain in DFT. Band edges are those of the unstrained bulk crystals in HSE06, plus any spin–orbit shift from r²SCAN in VASP, lined up by the atoms' potentials in each slab's middle, and followed to the interface along any field there.", "check_against_measurements": {"summary": "The valence offsets were compared with published measurements on 103 pairs, whatever face was measured, and the conduction offsets on 40, many of them derived from measured gaps. They were 0.91 and 0.93 eV off (root mean square). Half of the valence offsets were within 0.38 eV, but 19 missed by over 1 eV, and the worst by 3.9 eV. Sorted afterwards, those with a face that is said to be made neutral by a partly filled plane, or with a warning of a field, did no better than predicting no change, and those with a gap of over 6 eV were about 1.2 eV off. The work and the dipole are unchecked. About a fifth of the library was added after this comparison: most of its magnets, ordered alloys and semimetals, every crystal of over 24 atoms, and those with Pr, Nd or a noble gas.", "properties": {"valence offset": {"bar": "missed, with a mean error in a change of 0.92 eV, against a bar of 0.35 and 1.76 for predicting no change", "least_change_taken_as_resolved": "0.95 eV"}, "conduction offset": {"bar": "missed, with a mean error in a change of 0.70 eV, against a bar of 0.35 and 1.42 for predicting no change", "least_change_taken_as_resolved": "0.95 eV"}}}, "warnings": ["Nothing tests how far the two crystals would react in time, or whether this interface could be grown. Other faces, endings or oxygen contents can give very different values."], "caution": "Some of these results are doubtful; see the notes after them.", "substrate": {"formula": "Rb2PtC2", "space_group": "P-3m1", "lattice_lengths_A": [5.352, 5.352, 5.191], "face": "(10-10)", "cells_in_the_ending": 1, "outer_planes_before_relaxing": "Rb, PtC₂ at 1.5 Å", "on_the_relaxed_bare_face": "each element's outermost atom lies at a depth of 0.0 Å for Rb, 1.4 Å for C and 1.4 Å for Pt", "hse06_gap_eV": 1.49, "r2scan_rvv10_gap_without_spin_orbit_coupling_eV": 1.19, "spin_orbit_coupling_included": true, "bare_ionisation_energy_eV": 1.97, "bare_electron_affinity_eV": 0.48}, "film": {"formula": "MoS2", "space_group": "P6_3/mmc", "lattice_lengths_A": [3.175, 3.175, 12.402], "face": "(0001)", "cells_in_the_ending": 1, "outer_planes_before_relaxing": "S, Mo at 1.6 Å", "on_the_relaxed_bare_face": "each element's outermost atom lies at a depth of 0.0 Å for S and 1.6 Å for Mo", "note": "The lattice lengths are the unstrained crystal's, and the bare levels the strained film's.", "hse06_gap_eV": 1.45, "r2scan_rvv10_gap_without_spin_orbit_coupling_eV": 1.01, "spin_orbit_coupling_included": true, "bare_ionisation_energy_eV": 5.62, "bare_electron_affinity_eV": 4.17}, "fit": "10 cells of MoS₂(0001) on 3 of Rb₂PtC₂(10-10), with [1-100] along [1-210], in 83.3 Å² and 195 atoms; the film is strained by −1.9% and −2.7% in the plane and +1.6% along its normal", "values": {"valence_offset_eV": -1.05, "conduction_offset_eV": -1.1, "work_of_separation_J_per_m2": 0.35, "shortest_distance_across_A": 3.33, "interface_dipole_eV": 2.6, "alignment": "staggered (type II), with the lower conduction edge in MoS₂ and the higher valence edge in Rb₂PtC₂"}, "standard_errors": {}, "definitions": {"valence_offset_eV": "The film's valence edge less the substrate's.", "conduction_offset_eV": "The film's conduction edge less the substrate's.", "work_of_separation_J_per_m2": "The energy to part the interface into two relaxed slabs, with the film still strained.", "shortest_distance_across_A": "The shortest distance between an atom of the substrate and one of the film.", "interface_dipole_eV": "How far joining raises the film's levels against the substrate's, from where a common vacuum level puts them."}, "search": ["the learned potential PET-MAD, with D3's dispersion, relaxed 32 placings, and has a work of separation of 0.57 J/m² for this one", "Rb₂PtC₂ ends, before relaxing and in one cell of its face, in Rb, PtC₂ at 1.5 Å", "MoS₂ ends, before relaxing and in one cell of its face, in S, Mo at 1.6 Å"], "other_endings": [], "bonding": "shortest distance across 3.33 Å (S–Rb, the film's atom first); contacts within 1.17 times their covalent radii and 0.7 Å of both atoms' shortest: S–Rb 9.6 per nm² at 3.33–3.76 Å", "structure": {"cell_A": [[0.0, 5.352, 0.0], [-15.572, 0.0, 0.0], [0.0, 0.0, 60.48]], "symbols": "Rb Pt C C Rb Rb Pt C C Rb Rb Pt C C Rb Rb Pt C C Rb Rb Pt C C Rb Rb Pt C C Rb Rb Pt C C Rb Rb Pt C C Rb Rb Pt C C Rb Rb Pt C C Rb Rb Pt C C Rb Rb Pt C C Rb Rb Pt C C Rb Rb Pt C C Rb Rb Pt C C Rb S Mo S S Mo S S Mo S S Mo S S Mo S S Mo S S Mo S S Mo S S Mo S S Mo S S Mo S S Mo S S Mo S S Mo S S Mo S S Mo S S Mo S S Mo S S Mo S S Mo S S Mo S S Mo S S Mo S S Mo S S Mo S S Mo S S Mo S S Mo S S Mo S S Mo S S Mo S S Mo S S Mo S S Mo S S Mo S S Mo S S Mo S S Mo S S Mo S S Mo S", "substrate_atoms": 75, "positions_from_the_learned_potential_A": [[-8.75, 2.68, 7.07], [-10.6, 5.34, 8.47], [-7.37, 5.35, 8.49], [-8.63, 5.35, 8.5], [-6.64, 2.67, 10.07], [-8.97, 0.0, 11.55], [-10.38, 2.68, 13.09], [-7.15, 2.68, 13.09], [-8.42, 2.68, 13.09], [-6.66, 0.0, 14.63], [-8.91, 2.68, 16.18], [-10.38, 0.0, 17.72], [-7.15, 0.0, 17.72], [-8.42, 0.0, 17.72], [-6.66, 2.68, 19.27], [-8.91, 5.35, 20.81], [-10.38, 2.68, 22.36], [-7.15, 2.68, 22.36], [-8.42, 2.68, 22.36], [-6.65, 0.01, 23.9], [-8.95, 2.74, 25.49], [-10.39, 0.11, 26.9], [-7.16, 0.01, 26.91], [-8.43, 0.06, 26.92], [-6.64, 2.63, 28.64], [-3.56, 2.68, 7.07], [-5.41, 5.34, 8.47], [-2.18, 5.35, 8.49], [-3.44, 5.35, 8.5], [-1.45, 2.67, 10.07], [-3.78, 0.0, 11.55], [-5.19, 2.68, 13.09], [-1.96, 2.68, 13.09], [-3.23, 2.68, 13.09], [-1.47, 0.0, 14.63], [-3.72, 2.68, 16.18], [-5.19, 0.0, 17.72], [-1.96, 0.0, 17.72], [-3.23, 0.0, 17.72], [-1.47, 2.68, 19.27], [-3.72, 5.35, 20.81], [-5.19, 2.68, 22.36], [-1.96, 2.68, 22.36], [-3.23, 2.68, 22.36], [-1.48, 5.35, 23.9], [-3.76, 2.64, 25.5], [-5.2, 5.31, 26.9], [-1.97, 5.32, 26.91], [-3.24, 5.31, 26.92], [-1.41, 2.64, 28.65], [-13.94, 2.68, 7.07], [-0.22, 5.34, 8.47], [-12.56, 5.35, 8.49], [-13.82, 5.35, 8.5], [-11.83, 2.67, 10.07], [-14.16, 0.0, 11.55], [0.0, 2.68, 13.09], [-12.34, 2.68, 13.09], [-13.61, 2.68, 13.09], [-11.85, 0.0, 14.63], [-14.1, 2.68, 16.18], [0.0, 0.0, 17.72], [-12.34, 0.0, 17.72], [-13.61, 0.0, 17.72], [-11.85, 2.68, 19.27], [-14.1, 5.35, 20.81], [0.0, 2.68, 22.36], [-12.34, 2.68, 22.36], [-13.61, 2.68, 22.36], [-11.85, 0.01, 23.91], [-14.13, 2.7, 25.5], [-0.01, 5.35, 26.89], [-12.35, 0.11, 26.91], [-13.62, 0.05, 26.92], [-11.81, 2.86, 28.66], [-7.14, 0.55, 53.41], [-5.58, 1.44, 51.84], [-7.14, 0.55, 50.26], [-5.57, 1.43, 47.22], [-7.13, 0.54, 45.64], [-5.57, 1.43, 44.06], [-7.13, 0.54, 40.92], [-5.58, 1.43, 39.34], [-7.13, 0.54, 37.76], [-5.57, 1.42, 34.75], [-7.13, 0.53, 33.17], [-5.57, 1.42, 31.6], [-10.25, 0.55, 53.41], [-8.7, 1.44, 51.84], [-10.25, 0.55, 50.26], [-8.69, 1.43, 47.22], [-10.25, 0.54, 45.64], [-8.69, 1.43, 44.06], [-10.25, 0.54, 40.92], [-8.69, 1.43, 39.34], [-10.25, 0.54, 37.76], [-8.69, 1.42, 34.75], [-10.24, 0.52, 33.16], [-8.68, 1.42, 31.59], [-8.69, 3.22, 53.41], [-7.14, 4.11, 51.84], [-8.69, 3.23, 50.26], [-7.13, 4.11, 47.22], [-8.69, 3.22, 45.64], [-7.13, 4.11, 44.06], [-8.69, 3.21, 40.92], [-7.13, 4.1, 39.34], [-8.69, 3.21, 37.76], [-7.13, 4.1, 34.75], [-8.69, 3.2, 33.17], [-7.13, 4.11, 31.6], [-13.37, 0.55, 53.41], [-11.81, 1.44, 51.84], [-13.37, 0.55, 50.26], [-11.8, 1.43, 47.22], [-13.36, 0.54, 45.64], [-11.8, 1.43, 44.06], [-13.36, 0.54, 40.92], [-11.8, 1.43, 39.34], [-13.36, 0.54, 37.76], [-11.8, 1.42, 34.74], [-13.36, 0.52, 33.16], [-11.8, 1.4, 31.6], [-11.81, 3.22, 53.41], [-10.25, 4.11, 51.84], [-11.81, 3.23, 50.26], [-10.25, 4.11, 47.22], [-11.8, 3.22, 45.64], [-10.25, 4.11, 44.06], [-11.8, 3.21, 40.92], [-10.25, 4.1, 39.34], [-11.8, 3.21, 37.76], [-10.25, 4.09, 34.74], [-11.8, 3.2, 33.16], [-10.24, 4.09, 31.59], [-0.91, 0.55, 53.41], [-14.92, 1.44, 51.84], [-0.91, 0.55, 50.26], [-14.92, 1.43, 47.22], [-0.9, 0.54, 45.64], [-14.92, 1.43, 44.06], [-0.9, 0.54, 40.92], [-14.92, 1.43, 39.34], [-0.9, 0.54, 37.76], [-14.91, 1.42, 34.74], [-0.9, 0.53, 33.17], [-14.92, 1.42, 31.59], [-14.92, 3.22, 53.41], [-13.37, 4.11, 51.84], [-14.92, 3.23, 50.26], [-13.36, 4.11, 47.22], [-14.92, 3.22, 45.64], [-13.36, 4.11, 44.06], [-14.92, 3.21, 40.92], [-13.36, 4.1, 39.34], [-14.92, 3.21, 37.76], [-13.36, 4.09, 34.74], [-14.91, 3.2, 33.17], [-13.36, 4.09, 31.59], [-4.02, 0.55, 53.41], [-2.47, 1.44, 51.84], [-4.02, 0.55, 50.26], [-2.46, 1.43, 47.22], [-4.02, 0.54, 45.64], [-2.46, 1.43, 44.06], [-4.02, 0.54, 40.92], [-2.46, 1.43, 39.34], [-4.02, 0.54, 37.76], [-2.46, 1.42, 34.75], [-4.02, 0.52, 33.17], [-2.46, 1.42, 31.6], [-2.46, 3.22, 53.41], [-0.91, 4.11, 51.84], [-2.47, 3.23, 50.26], [-0.9, 4.11, 47.22], [-2.46, 3.22, 45.64], [-0.9, 4.11, 44.06], [-2.46, 3.21, 40.92], [-0.9, 4.1, 39.34], [-2.46, 3.21, 37.76], [-0.9, 4.1, 34.75], [-2.46, 3.21, 33.17], [-0.9, 4.1, 31.6], [-5.58, 3.22, 53.41], [-4.02, 4.11, 51.84], [-5.58, 3.23, 50.26], [-4.02, 4.11, 47.22], [-5.57, 3.22, 45.64], [-4.02, 4.11, 44.06], [-5.58, 3.21, 40.92], [-4.02, 4.1, 39.34], [-5.58, 3.21, 37.76], [-4.02, 4.1, 34.75], [-5.57, 3.21, 33.17], [-4.01, 4.09, 31.6]], "relaxed_positions_A": [[-8.75, 2.68, 7.07], [-10.6, 5.34, 8.47], [-7.37, 5.35, 8.49], [-8.63, 5.35, 8.5], [-6.64, 2.67, 10.07], [-8.97, 0.0, 11.55], [-10.38, 2.68, 13.09], [-7.15, 2.68, 13.09], [-8.42, 2.68, 13.09], [-6.66, 0.0, 14.63], [-8.91, 2.68, 16.18], [-10.38, 0.0, 17.72], [-7.15, 0.0, 17.72], [-8.42, 0.0, 17.72], [-6.66, 2.68, 19.27], [-8.91, 5.35, 20.81], [-10.38, 2.68, 22.36], [-7.15, 2.68, 22.36], [-8.42, 2.68, 22.36], [-6.66, 0.01, 23.9], [-8.93, 2.73, 25.45], [-10.34, 0.1, 26.98], [-7.11, -0.01, 26.97], [-8.38, 0.04, 27.0], [-6.77, 2.63, 28.57], [-3.56, 2.68, 7.07], [-5.41, 5.34, 8.47], [-2.18, 5.35, 8.49], [-3.44, 5.35, 8.5], [-1.45, 2.67, 10.07], [-3.78, 0.0, 11.55], [-5.19, 2.68, 13.09], [-1.96, 2.68, 13.09], [-3.23, 2.68, 13.09], [-1.47, 0.0, 14.63], [-3.72, 2.68, 16.18], [-5.19, 0.0, 17.72], [-1.96, 0.0, 17.72], [-3.23, 0.0, 17.72], [-1.47, 2.68, 19.27], [-3.72, 5.35, 20.81], [-5.19, 2.68, 22.36], [-1.96, 2.68, 22.36], [-3.23, 2.68, 22.36], [-1.47, 5.35, 23.9], [-3.74, 2.65, 25.45], [-5.15, 5.32, 26.98], [-1.92, 5.33, 26.97], [-3.19, 5.32, 27.0], [-1.55, 2.67, 28.57], [-13.94, 2.68, 7.07], [-0.22, 5.34, 8.47], [-12.56, 5.35, 8.49], [-13.82, 5.35, 8.5], [-11.83, 2.67, 10.07], [-14.16, 0.0, 11.55], [0.0, 2.68, 13.09], [-12.34, 2.68, 13.09], [-13.61, 2.68, 13.09], [-11.85, 0.0, 14.63], [-14.1, 2.68, 16.18], [0.0, 0.0, 17.72], [-12.34, 0.0, 17.72], [-13.61, 0.0, 17.72], [-11.85, 2.68, 19.27], [-14.1, 5.35, 20.81], [0.0, 2.68, 22.36], [-12.34, 2.68, 22.36], [-13.61, 2.68, 22.36], [-11.85, 0.01, 23.9], [-14.12, 2.71, 25.45], [0.04, 5.37, 26.98], [-12.3, 0.11, 26.98], [-13.57, 0.07, 27.0], [-11.94, 2.84, 28.58], [-7.14, 0.54, 53.5], [-5.58, 1.42, 51.93], [-7.14, 0.54, 50.35], [-5.57, 1.42, 47.31], [-7.13, 0.53, 45.73], [-5.57, 1.42, 44.15], [-7.13, 0.52, 41.01], [-5.57, 1.41, 39.43], [-7.13, 0.52, 37.85], [-5.57, 1.41, 34.75], [-7.13, 0.53, 33.16], [-5.57, 1.41, 31.59], [-10.25, 0.54, 53.5], [-8.69, 1.42, 51.93], [-10.25, 0.54, 50.35], [-8.69, 1.42, 47.31], [-10.24, 0.53, 45.73], [-8.69, 1.42, 44.15], [-10.25, 0.52, 41.01], [-8.69, 1.41, 39.43], [-10.25, 0.52, 37.85], [-8.69, 1.41, 34.75], [-10.24, 0.52, 33.16], [-8.69, 1.41, 31.57], [-8.69, 3.21, 53.5], [-7.14, 4.1, 51.93], [-8.69, 3.21, 50.35], [-7.13, 4.09, 47.31], [-8.69, 3.2, 45.73], [-7.13, 4.09, 44.15], [-8.69, 3.2, 41.01], [-7.13, 4.09, 39.43], [-8.69, 3.2, 37.85], [-7.13, 4.09, 34.75], [-8.69, 3.2, 33.16], [-7.13, 4.1, 31.59], [-13.36, 0.54, 53.5], [-11.81, 1.42, 51.93], [-13.37, 0.54, 50.35], [-11.8, 1.42, 47.31], [-13.36, 0.53, 45.73], [-11.8, 1.42, 44.15], [-13.36, 0.52, 41.01], [-11.8, 1.41, 39.43], [-13.36, 0.52, 37.85], [-11.8, 1.41, 34.74], [-13.37, 0.52, 33.16], [-11.8, 1.4, 31.59], [-11.81, 3.21, 53.5], [-10.25, 4.1, 51.93], [-11.81, 3.21, 50.35], [-10.24, 4.09, 47.31], [-11.8, 3.2, 45.73], [-10.24, 4.09, 44.15], [-11.8, 3.2, 41.01], [-10.25, 4.09, 39.43], [-11.8, 3.2, 37.85], [-10.25, 4.09, 34.75], [-11.8, 3.2, 33.16], [-10.24, 4.09, 31.57], [-0.91, 0.54, 53.5], [-14.92, 1.42, 51.93], [-0.91, 0.54, 50.35], [-14.92, 1.42, 47.31], [-0.9, 0.53, 45.73], [-14.92, 1.42, 44.15], [-0.9, 0.52, 41.01], [-14.92, 1.41, 39.43], [-0.9, 0.52, 37.85], [-14.92, 1.41, 34.75], [-0.9, 0.53, 33.17], [-14.92, 1.42, 31.57], [-14.92, 3.21, 53.5], [-13.37, 4.1, 51.93], [-14.92, 3.21, 50.35], [-13.36, 4.09, 47.31], [-14.92, 3.2, 45.73], [-13.36, 4.09, 44.15], [-14.92, 3.2, 41.01], [-13.36, 4.09, 39.43], [-14.92, 3.2, 37.85], [-13.36, 4.09, 34.75], [-14.92, 3.2, 33.16], [-13.37, 4.09, 31.58], [-4.02, 0.54, 53.5], [-2.47, 1.42, 51.93], [-4.02, 0.54, 50.35], [-2.46, 1.42, 47.31], [-4.02, 0.53, 45.73], [-2.46, 1.42, 44.15], [-4.02, 0.52, 41.01], [-2.46, 1.41, 39.43], [-4.02, 0.52, 37.85], [-2.46, 1.41, 34.75], [-4.02, 0.52, 33.16], [-2.46, 1.41, 31.59], [-2.46, 3.21, 53.5], [-0.91, 4.1, 51.93], [-2.46, 3.21, 50.35], [-0.9, 4.09, 47.31], [-2.46, 3.2, 45.73], [-0.9, 4.09, 44.15], [-2.46, 3.2, 41.01], [-0.9, 4.09, 39.43], [-2.46, 3.2, 37.85], [-0.9, 4.09, 34.75], [-2.46, 3.2, 33.17], [-0.9, 4.09, 31.59], [-5.58, 3.21, 53.5], [-4.02, 4.1, 51.93], [-5.58, 3.21, 50.35], [-4.02, 4.09, 47.31], [-5.57, 3.2, 45.73], [-4.02, 4.09, 44.15], [-5.57, 3.2, 41.01], [-4.02, 4.09, 39.43], [-5.57, 3.2, 37.85], [-4.02, 4.09, 34.75], [-5.57, 3.2, 33.17], [-4.02, 4.09, 31.58]], "largest_force_eV_per_A": 0.024}, "notes_on_the_results": {"warnings": ["The slab of Rb₂PtC₂ carries a field, by which its levels are put 0.14 eV higher at the interface than in its middle. The values are less sure for that."]}, "run_times": ["structure search with the learned potential PET-MAD and D3 (195 atoms): 269 s on 16 vCPUs (AMD EPYC).", "r²SCAN+rVV10 potentials and edges of a bulk crystal in our DFT code, 2 runs (5 to 6 atoms): 4 to 5 s each on 16 vCPUs (AMD EPYC, Intel Xeon).", "HSE06 band edges of a bulk crystal in our DFT code, 2 runs (5 to 6 atoms): 6 s each on 16 vCPUs (AMD EPYC).", "r²SCAN+rVV10 relaxation of a slab in our DFT code, 3 runs (75 to 195 atoms): 82 to 2,225 s each on 16 vCPUs (AMD EPYC, Intel Xeon).", "r²SCAN+rVV10 single point of a slab in our DFT code, 3 runs (75 to 195 atoms): 43 to 707 s each on 16 vCPUs (AMD EPYC)."]}